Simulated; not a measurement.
{"material": "amorphous Ge₂₀S₈₀", "family": "chalcogenide glasses", "design": {"Ge": 20, "As": 0, "Sb": 0, "Si": 0, "Ga": 0, "chalcogens": {"S": 100}}, "nominal_atomic_percent": {"Ge": 20, "S": 80.0}, "method": "One small cell of this glass, which a learned potential quenched from the melt. r²SCAN-D3 in the DFT code relaxed the atoms without spin, in a cell whose volume the potential had set, and HSE06 was run on the result. A gap lies between a cell's highest filled and lowest empty levels at Γ. The gap without tail states leaves about four orbitals per hundred atoms out of each band. The formation energy is from the elements' crystals, with no correction. The quench is many orders of magnitude faster than any real melt's, and the glass has no hydrogen or pores, so a deposited film may be denser or lighter. This composition may crystallise or unmix when it is really melted. In tests r²SCAN-D3 lowered the potential's resting cells by 20 to 75 meV/atom, so the potential's structures are approximate.", "check_against_measurements": "None of these values has been checked against measurements.", "atoms_in_the_cell": {"Ge": 16, "S": 64}, "shows_crystalline_order": false, "formation_energy_ev_per_atom": -0.142, "r2scan_gap_ev": 1.996, "r2scan_gap_without_tail_states_ev": 2.551, "hse06_gap_ev": 2.726, "hse06_gap_without_tail_states_ev": 3.309, "relaxation": {"converged": true, "steps": 14, "energy_change_ev": -2.07, "largest_force_left_ev_per_angstrom": 0.054}, "structure_from_the_learned_potential": {"cubic_cell_side_angstrom": 13.32, "positions_angstrom": {"Ge": [[4.377, 1.897, 7.825], [12.87, 3.597, 9.307], [9.308, 10.3, 7.34], [4.912, 3.001, 10.998], [1.569, 1.386, 7.041], [10.722, 13.111, 10.556], [6.553, 6.353, 6.5], [10.681, 6.042, 9.929], [2.851, 1.879, 0.324], [7.643, 9.395, 0.47], [3.514, 7.602, 5.729], [6.584, 12.335, 2.339], [8.154, 0.143, 8.032], [7.179, 5.596, 10.052], [9.253, 12.29, 0.267], [9.057, 12.533, 4.843]], "S": [[3.317, 2.089, 5.843], [9.596, 3.275, 2.554], [6.931, 3.853, 11.425], [6.938, 13.077, 4.424], [0.756, 4.816, 3.112], [12.672, 8.847, 0.803], [4.231, 3.801, 9.021], [11.26, 11.058, 8.148], [1.758, 9.727, 12.115], [5.59, 0.818, 10.932], [6.51, 1.511, 7.328], [4.368, 12.745, 2.102], [9.496, 8.203, 1.027], [9.274, 10.327, 5.135], [7.174, 5.265, 3.378], [0.572, 5.426, 10.146], [6.292, 8.493, 7.194], [4.396, 12.823, 11.919], [0.365, 3.27, 7.27], [2.509, 0.231, 12.159], [0.399, 10.473, 0.142], [6.112, 7.931, 12.994], [4.445, 1.467, 1.862], [12.334, 5.788, 3.574], [2.576, 10.009, 3.619], [9.778, 0.488, 6.521], [6.759, 10.113, 2.387], [0.991, 12.775, 4.308], [4.981, 9.281, 5.803], [8.152, 10.892, 12.233], [0.823, 2.068, 1.313], [1.836, 10.47, 8.957], [10.907, 8.933, 13.06], [8.878, 6.658, 11.073], [12.401, 6.151, 11.381], [7.517, 11.338, 8.192], [2.38, 7.962, 3.81], [0.68, 10.779, 4.011], [4.549, 5.627, 5.84], [10.523, 13.014, 3.195], [0.681, 9.49, 10.38], [2.094, 7.605, 7.474], [5.9, 8.495, 11.027], [5.26, 6.801, 10.088], [8.037, 6.486, 4.781], [7.603, 4.975, 7.941], [13.276, 1.901, 10.717], [8.876, 0.919, 10.011], [3.411, 3.714, 12.515], [10.259, 11.316, 2.04], [2.815, 0.551, 8.715], [10.988, 0.096, 12.736], [11.134, 7.502, 8.272], [10.733, 10.902, 10.132], [7.882, 3.375, 3.704], [11.356, 4.569, 4.908], [1.248, 9.475, 7.269], [9.19, 8.129, 7.919], [0.442, 4.078, 1.208], [11.062, 2.814, 3.923], [0.202, 13.135, 6.201], [10.657, 3.945, 9.141], [12.633, 0.366, 9.494], [7.665, 0.371, 0.948]]}}, "structure_relaxed_by_dft": {"cubic_cell_side_angstrom": 13.32, "positions_angstrom": {"Ge": [[4.339, 1.691, 7.936], [12.812, 3.523, 9.196], [9.347, 10.319, 7.365], [5.108, 2.831, 11.025], [1.613, 1.208, 6.993], [10.754, 12.996, 10.593], [6.488, 6.475, 6.57], [10.654, 6.045, 9.774], [2.94, 1.826, 0.418], [7.639, 9.359, 0.561], [3.553, 7.802, 5.783], [6.602, 12.388, 2.403], [8.131, 0.122, 8.156], [7.13, 5.539, 10.062], [9.391, 12.302, 0.422], [9.078, 12.682, 4.895]], "S": [[3.395, 2.045, 5.931], [9.367, 3.615, 2.3], [7.157, 3.675, 11.283], [6.952, 13.161, 4.457], [1.047, 5.289, 2.768], [12.219, 8.649, 1.095], [4.151, 3.576, 9.157], [11.313, 11.009, 8.159], [1.226, 9.423, 12.324], [5.395, 0.605, 10.73], [6.504, 1.465, 7.384], [4.383, 12.731, 2.288], [9.023, 7.686, 1.242], [9.386, 10.483, 5.166], [6.929, 5.6, 3.313], [0.455, 5.437, 9.866], [6.137, 8.481, 7.529], [4.704, 12.968, 12.405], [0.224, 2.987, 7.181], [2.667, 13.289, 12.539], [12.898, 10.246, 0.005], [5.62, 8.815, 13.028], [4.335, 1.466, 2.173], [12.501, 6.033, 3.23], [3.179, 10.135, 3.435], [9.673, 0.622, 6.624], [6.952, 10.195, 2.521], [1.229, 12.974, 3.97], [5.115, 9.394, 5.989], [8.704, 10.649, 12.422], [0.855, 2.389, 1.094], [1.515, 10.284, 9.098], [10.686, 7.693, 0.063], [8.844, 6.705, 10.889], [12.341, 5.971, 11.263], [7.571, 11.304, 8.317], [2.696, 8.172, 3.734], [1.27, 11.097, 3.287], [4.488, 5.771, 5.889], [10.607, 13.221, 3.337], [0.681, 8.847, 10.48], [2.092, 7.522, 7.429], [5.755, 8.611, 10.984], [5.231, 6.69, 10.49], [7.868, 6.676, 4.788], [7.474, 4.995, 7.92], [13.226, 1.982, 10.765], [8.956, 0.887, 10.071], [3.8, 3.591, 12.676], [10.49, 11.505, 2.212], [2.759, 0.295, 8.693], [10.948, 0.209, 12.746], [11.13, 7.499, 8.1], [10.873, 10.792, 10.162], [7.58, 3.662, 3.354], [11.542, 4.842, 4.594], [0.955, 9.264, 7.455], [9.207, 8.079, 7.628], [0.873, 4.44, 0.905], [10.875, 3.161, 3.604], [0.296, 13.119, 5.835], [10.628, 3.982, 8.914], [12.758, 0.277, 9.732], [7.686, 0.319, 0.913]]}}, "run_times": ["a learned potential's quench at 0.5 K/ps in LAMMPS, 4 melts to a run, 4 runs (400 atoms): 4,743 to 6,612 s each on 4 vCPUs (AMD EPYC, Intel Xeon).", "a learned potential's quench of 6 small cells in LAMMPS (80 atoms): 203 s on 4 vCPUs (Intel Xeon).", "r²SCAN-D3 relaxation, 6 runs (80 atoms): 106 to 481 s each on 16 vCPUs (AMD EPYC, Intel Xeon).", "r²SCAN-D3 single point, 6 runs (80 atoms): 7 to 10 s each on 16 vCPUs (AMD EPYC, Intel Xeon).", "HSE06 single point, 6 runs (80 atoms): 22 to 48 s each on 16 vCPUs (AMD EPYC, Intel Xeon)."]}